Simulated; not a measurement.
{"property": "local vibrational modes of a defect", "host": "silicon", "formula": "Si", "defect": "an interstitial C paired with an interstitial O", "symbol": "C_i–O_i", "charge": "0", "space_group_of_the_host": "Fd-3m", "series": ["Local modes of an interstitial C paired with another defect, in silicon", "Local modes of C_i–O_i in silicon, by charge", "Local modes of C_i–O_i(0) across hosts"], "method": "Every value is calculated by DFT, and not measured, in the plane-wave PAW program VASP 6.6.1, and is in the meta-GGA r²SCAN unless it's under another method's name. The cell has 216 sites, on the lattice of r²SCAN in our DFT code, with one mean-value k-point, a cutoff of 500 eV and the PAW files C_GW_new, O_GW_new and Si. Each run began with a rough one in PBEsol. The form and spin that it starts from were the lowest at this charge in HSE06, in a search of many sites, shapes and spins in our DFT code, on an earlier build, in which this charge is stable for some Fermi levels. That leaves out states whose carrier spreads into the host's bands. Such a search misses a lower form in about 4% of cases. r²SCAN relaxed that start, and moved each light atom (C#1 and O#2) by ±0.02 Å along three axes. The other force constants began as the perfect supercell's in r²SCAN, with guessed springs for new bonds. Those that a local mode needs were then calculated, by further moves along it, until at least 95% of it lay along calculated moves. That analysis is by our own code. To compare methods, r²SCAN, the screened hybrid HSE06 and the GGAs PBEsol and RPBE were each set to relax the defect in a cell of 64 sites with one k-point, and to move it there along the highest of those modes, up to three (only the highest of a degenerate set), allowing for a small change in their shape. All keep that one lattice. Each method's own would change its values. There is no dispersion term, spin–orbit coupling, temperature or zero-point expansion of the lattice.", "lab_check": "For modes of heavier atoms, r²SCAN passed a check against 45 measured lines in semiconductors, with none in an oxide. It found no mode for one. Its harmonic values of the rest were 2.0% off on average and 9% at worst, and its changes between defects in one host were 8% off, with the right sign in 269 of the 270 that were over 3%. HSE06 was about 2% off, and PBEsol and RPBE 3 to 4% too low. Over both H and heavier atoms, 45 isotope shifts were 4.6% off. Most of the measured lines were read in abstracts, reviews and tables, and no mode in a gap of the host's bands was among them.", "known_error": "In four defects in silicon, a 2×2×2 k-mesh changed the local modes in this cell by at most 1.3%. But it changed the two of H beside Pt by 6% and 25%, and H beside Ag didn't converge on it, so a defect with a deep level and a soft bond can be much further off. Harder PAW files at 950 eV changed 115 defects' modes by 0.5% on average and 7% at most. Moving every atom changed three defects' by at most 0.2%. A mode near a band's edge can count as local in one cell and not in another, and one can be missed if it's weakly localised, above all in a gap, or if it lies mostly on a displaced neighbour. Under 1,000 cm⁻¹ HSE06's values, which come from its forces, are now and then rough. ", "definitions": "A local mode here lies outside the perfect crystal's phonon bands (over 1% above their top, or in a gap and 2.5% clear of them), and has at least 30% of its kinetic energy on the light atoms and their neighbours. The defect's other atoms may have modes of their own, which are given apart, and only where they were calculated and lie over 2% above the bands. The point group is that of the atoms within about 3 Å of the defect, to 0.05 Å. Modes that it makes degenerate are given as one, at their mean, since the cell's shape and its k-points can split them, and can lower the point group too. Wavenumbers are harmonic unless they're called anharmonic, and are for each element's commonest isotope. Whether a mode shows in infrared absorption or Raman scattering isn't calculated. A light atom's force constants and own wavenumbers are with every other atom held, along its three principal axes, and aren't lines of a spectrum. Its quartiles are those of the wavenumbers among which its kinetic energy along that axis is shared once all atoms move. Inside the host's bands these are rough, since they rest mostly on the perfect crystal's force constants, and are no sharp lines. A small v is a vacancy.", "structure_in_r²SCAN": {"shape": "One C lies between the sites, with 3 Si at 1.76 to 1.78 Å. One O lies between the sites, with 3 Si at 1.75 to 1.87 Å. Those two atoms are 2.53 Å apart. Of the host's other atoms, these have drawn apart: Si–Si from 2.36 to 3.16 Å and Si–Si from 2.36 to 3.20 Å.", "point_group": "Cs", "atoms_Å": {"C#1": "0.000 0.000 0.000", "O#2": "-1.666 -1.669 -0.921", "Si#3": "-2.851 -2.852 -1.416", "Si#4": "-0.449 -0.450 -1.637", "Si#5": "-1.154 -1.155 0.700", "Si#6": "1.212 1.212 0.475"}, "largest_force_left_eV/Å": 0.007}, "electrons_in_r²SCAN": {"net_spin_μB": 0, "least_gap_within_one_spin_at_the_k_point_eV": 0.72, "energies_of_other_net_spins_above_it_unrelaxed_with_64_sites_and_one_k_point_eV": {"2 μB": 0.68}}, "top_of_the_host's_phonon_bands_in_r²SCAN": "519 cm⁻¹, from the force constants of a perfect cell of 216 sites.", "local_modes": [{"r²SCAN_wavenumber_cm⁻¹": 1132, "degeneracy": 1, "lies": "118% above the host's phonon bands", "shares_of_its_kinetic_energy": {"C#1": 0.85, "Si#6": 0.07, "Si#4": 0.03, "Si#5": 0.03}, "moves_for_a_longest_of_1": {"C#1": "-0.66 -0.66 -0.35", "O#2": "0.09 0.09 0.04", "Si#4": "0.04 0.04 0.11", "Si#5": "0.08 0.08 -0.04", "Si#6": "0.13 0.13 0.05"}, "changes_of_bonds_with_those_moves": {"C#1–Si#4": -0.79, "C#1–Si#5": -0.84, "C#1–Si#6": 1.18, "O#2–Si#3": 0.15}, "direction_of_C#1's_move": "15° from a ⟨111⟩ direction", "isotopes_in_r²SCAN": [{"change": "¹³C in place of ¹²C at C#1", "wavenumber_cm⁻¹": 1094, "shift_cm⁻¹": -37.7}, {"change": "³⁰Si in place of ²⁸Si at Si#6", "wavenumber_cm⁻¹": 1129, "shift_cm⁻¹": -2.6}], "by_method_with_64_sites_and_one_k_point_cm⁻¹": {"r²SCAN": 1140, "HSE06": 1152, "PBEsol": 1104, "RPBE": 1112}, "methods'_range_as_%_of_their_mean": 4.3}, {"r²SCAN_wavenumber_cm⁻¹": 872, "degeneracy": 1, "lies": "68% above the host's phonon bands", "shares_of_its_kinetic_energy": {"C#1": 0.72, "Si#4": 0.18, "Si#5": 0.09}, "moves_for_a_longest_of_1": {"C#1": "-0.25 -0.25 0.93", "O#2": "0.02 0.02 0.06", "Si#4": "-0.06 -0.06 -0.31", "Si#5": "0.14 0.14 -0.11"}, "changes_of_bonds_with_those_moves": {"C#1–Si#4": 1.06, "C#1–Si#5": -0.93, "C#1–Si#6": 0.13}, "direction_of_C#1's_move": "21° from a ⟨100⟩ direction", "isotopes_in_r²SCAN": [{"change": "¹³C in place of ¹²C at C#1", "wavenumber_cm⁻¹": 848, "shift_cm⁻¹": -24.6}], "by_method_with_64_sites_and_one_k_point_cm⁻¹": {"r²SCAN": 863, "HSE06": 873, "PBEsol": 824, "RPBE": 832}, "methods'_range_as_%_of_their_mean": 5.8}, {"r²SCAN_wavenumber_cm⁻¹": 744, "degeneracy": 1, "lies": "43% above the host's phonon bands", "shares_of_its_kinetic_energy": {"O#2": 0.82, "Si#3": 0.1, "Si#5": 0.05}, "moves_for_a_longest_of_1": {"C#1": "0.09 0.09 -0.03", "O#2": "0.60 0.60 0.52", "Si#3": "-0.17 -0.17 -0.09", "Si#4": "-0.04 -0.04 -0.05", "Si#5": "-0.11 -0.11 -0.10", "Si#6": "-0.04 -0.04 -0.01"}, "changes_of_bonds_with_those_moves": {"C#1–Si#5": 0.23, "C#1–Si#6": -0.17, "O#2–Si#3": 1.22, "O#2–Si#5": -0.98, "O#2–Si#4": -0.62}, "direction_of_O#2's_move": "4° from a ⟨111⟩ direction", "isotopes_in_r²SCAN": [{"change": "¹⁸O in place of ¹⁶O at O#2", "wavenumber_cm⁻¹": 709, "shift_cm⁻¹": -35.0}], "by_method_with_64_sites_and_one_k_point_cm⁻¹": {"r²SCAN": 749, "HSE06": 760, "PBEsol": 726, "RPBE": 720}, "methods'_range_as_%_of_their_mean": 5.3}, {"r²SCAN_wavenumber_cm⁻¹": 589, "degeneracy": 1, "lies": "13% above the host's phonon bands", "motion": "It's mostly a motion of other atoms, with under a tenth of its kinetic energy on C#1 and O#2.", "shares_of_its_kinetic_energy": {"Si#5": 0.49, "Si#4": 0.2, "O#2": 0.09, "Si#6": 0.07, "Si#3": 0.03}, "moves_for_a_longest_of_1": {"C#1": "-0.09 -0.09 -0.06", "O#2": "0.19 0.19 -0.51", "Si#3": "-0.19 -0.19 0.01", "Si#4": "0.08 0.09 -0.62", "Si#5": "-0.28 -0.28 0.92", "Si#6": "0.27 0.27 0.08"}, "changes_of_bonds_with_those_moves": {"C#1–Si#4": 0.44, "C#1–Si#5": 0.63, "C#1–Si#6": 0.53, "O#2–Si#3": 0.36, "O#2–Si#5": 1.03}, "isotopes_in_r²SCAN": [{"change": "¹⁸O in place of ¹⁶O at O#2", "wavenumber_cm⁻¹": 586, "shift_cm⁻¹": -2.6}, {"change": "³⁰Si in place of ²⁸Si at Si#5", "wavenumber_cm⁻¹": 579, "shift_cm⁻¹": -9.6}]}, {"r²SCAN_wavenumber_cm⁻¹": 532, "degeneracy": 1, "lies": "2% above the host's phonon bands", "shares_of_its_kinetic_energy": {"Si#5": 0.2, "Si#6": 0.2, "O#2": 0.19, "Si#3": 0.14, "Si#4": 0.09}, "moves_for_a_longest_of_1": {"C#1": "-0.08 0.00 0.20", "O#2": "0.31 0.38 -0.87", "Si#3": "-0.43 -0.48 0.04", "Si#4": "0.28 0.09 0.41", "Si#5": "0.60 0.36 0.33", "Si#6": "-0.53 -0.54 -0.17"}, "changes_of_bonds_with_those_moves": {"C#1–Si#4": -0.31, "C#1–Si#5": -0.63, "C#1–Si#6": -0.77, "O#2–Si#3": 0.83, "O#2–Si#5": 1.18, "O#2–Si#4": -0.7}, "isotopes_in_r²SCAN": [{"change": "¹⁸O in place of ¹⁶O at O#2", "wavenumber_cm⁻¹": 527, "shift_cm⁻¹": -4.9}]}], "light_atoms_in_r²SCAN": [{"atom": "C#1", "neighbours_Å": {"Si#4": 1.756, "Si#5": 1.776, "Si#6": 1.778}, "principal_axes": [{"axis": "0.66 0.66 0.35", "force_constant_eV/Å²": 48.8, "own_wavenumber_cm⁻¹": 1052, "quartiles_cm⁻¹": [1130, 1130, 1130]}, {"axis": "0.24 0.24 -0.94", "force_constant_eV/Å²": 25.3, "own_wavenumber_cm⁻¹": 758, "quartiles_cm⁻¹": [460, 870, 870]}, {"axis": "0.71 -0.71 0.00", "force_constant_eV/Å²": 2.49, "own_wavenumber_cm⁻¹": 238, "quartiles_cm⁻¹": [170, 240, 240]}]}, {"atom": "O#2", "neighbours_Å": {"Si#3": 1.746, "Si#5": 1.776, "Si#4": 1.866}, "principal_axes": [{"axis": "-0.61 -0.61 -0.51", "force_constant_eV/Å²": 29.0, "own_wavenumber_cm⁻¹": 702, "quartiles_cm⁻¹": [740, 740, 740]}, {"axis": "-0.36 -0.36 0.86", "force_constant_eV/Å²": 11.6, "own_wavenumber_cm⁻¹": 444, "quartiles_cm⁻¹": [380, 440, 530]}, {"axis": "-0.71 0.71 0.00", "force_constant_eV/Å²": 4.27, "own_wavenumber_cm⁻¹": 270, "quartiles_cm⁻¹": [210, 270, 300]}]}], "bonds_by_method_with_64_sites_and_one_k_point_Å": {"mean from C#1 to Si#4, Si#5 and Si#6": {"r²SCAN": 1.771, "HSE06": 1.768, "PBEsol": 1.783, "RPBE": 1.783}, "mean from O#2 to Si#3 and Si#5": {"r²SCAN": 1.758, "HSE06": 1.755, "PBEsol": 1.769, "RPBE": 1.776}}, "host_crystal": {"primitive_cell_Å": ["0.0000 2.7221 -2.7221", "-2.7221 -2.7221 0.0000", "0.0000 2.7221 2.7221"], "supercell_matrices": {"216 sites": [[-3, -6, -3], [-3, 0, 3], [-3, 0, -3]], "64 sites": [[-2, -4, -2], [-2, 0, 2], [-2, 0, -2]]}}, "run_times": ["r²SCAN relaxation, force constants and local modes, in VASP, in the main cell (218 atoms): 11,248 s on 32 vCPUs (AMD EPYC).", "r²SCAN relaxation and displacements, in VASP, in the small cell (66 atoms): 646 s on 16 vCPUs (AMD EPYC).", "HSE06 relaxation and displacements, in VASP, in the small cell (66 atoms): 861 s on 16 vCPUs (AMD EPYC).", "PBEsol relaxation and displacements, in VASP, in the small cell (66 atoms): 167 s on 16 vCPUs (AMD EPYC).", "RPBE relaxation and displacements, in VASP, in the small cell (66 atoms): 214 s on 16 vCPUs (AMD EPYC).", "r²SCAN single point at another spin, in VASP, in the small cell (66 atoms): 83 s on 16 vCPUs (AMD EPYC)."]}